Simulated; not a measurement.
{"property": "local vibrational modes of a defect", "host": "α-quartz SiO₂", "formula": "SiO2", "defect": "C on a site of Si paired with an interstitial H", "symbol": "C_Si–H_i", "charge": "-1", "space_group_of_the_host": "P3_221", "series": ["Local modes of an interstitial H paired with another defect, in α-quartz SiO₂", "Local modes of C_Si–H_i in α-quartz SiO₂, by charge", "Local modes of C_Si–H_i(-1) across hosts"], "method": "Every value is calculated by DFT, and not measured, in the plane-wave PAW program VASP 6.6.1, and is in the meta-GGA r²SCAN unless it's under another method's name. The cell has 72 sites, on the lattice of r²SCAN in our DFT code, with one mean-value k-point, a cutoff of 500 eV and the PAW files C_GW_new, H_GW, O_GW_new and Si. Its charge has a uniform background, and its forces no correction for that. Each run began with a rough one in PBEsol, from neutral atoms, whose mismatch in charge can set off a BRMIX warning there. The form and spin that it starts from were the lowest at this charge in HSE06, in a search of many sites, shapes and spins in our DFT code, on an earlier build, in which this charge is stable for some Fermi levels. That leaves out states whose carrier spreads into the host's bands. Such a search misses a lower form in about 4% of cases. r²SCAN relaxed that start, and moved each light atom (H#2 and C#1) by ±0.02 Å along three axes. The other force constants began as the perfect supercell's in r²SCAN, with guessed springs for new bonds. Those that a local mode needs were then calculated, by further moves along it, until at least 95% of it lay along calculated moves. That analysis is by our own code. To compare methods, the screened hybrid HSE06 and the GGAs PBEsol and RPBE were each set to relax the defect in that cell, and to move it there along the highest of those modes, up to three (only the highest of a degenerate set), allowing for a small change in their shape. All keep that one lattice. Each method's own would change its values. A stretch's anharmonic levels solve Schrödinger's equation on r²SCAN's curve along that mode alone. That leaves out its coupling to bends, rotation and the neighbours' own motion, which matters most for H between two atoms or in a strong hydrogen bond. There is no dispersion term, spin–orbit coupling, temperature or zero-point expansion of the lattice.", "lab_check": "For modes of H, r²SCAN passed a check against 43 measured lines, mostly stretches, in Si, Ge, III–V and II–VI compounds and oxides. Taking the anharmonic fundamental where one is given, it was 3.3% off on average and 12% at worst, and its changes between defects in one host were 15% off, with the right sign in all 61 that were over 3%. Ten of those stretches have only a harmonic value, which was 5% too high on average. With the same anharmonic shifts, HSE06 was about 4% off (mostly too high), PBEsol 6% (mostly too low) and RPBE 3%. For modes of heavier atoms, r²SCAN passed a check against 45 measured lines in semiconductors, with none in an oxide. It found no mode for one. Its harmonic values of the rest were 2.0% off on average and 9% at worst, and its changes between defects in one host were 8% off, with the right sign in 269 of the 270 that were over 3%. HSE06 was about 2% off, and PBEsol and RPBE 3 to 4% too low. Over both H and heavier atoms, 45 isotope shifts were 4.6% off. Most of the measured lines were read in abstracts, reviews and tables, and no mode in a gap of the host's bands was among them.", "known_error": "In 95 defects in oxides, nitrides and other crystals with wide gaps, a cell of about twice this size changed local modes by 0.5% on average and 2.6% at most, but for one that relaxed otherwise. A 2×2×2 k-mesh changed those of about 120 defects by 0.2% on average and 3% at most. Harder PAW files at 950 eV changed 115 defects' modes by 0.5% on average and 7% at most. Moving every atom changed three defects' by at most 0.2%. A mode near a band's edge can count as local in one cell and not in another, and one can be missed if it's weakly localised, above all in a gap, or if it lies mostly on a displaced neighbour. Under 1,000 cm⁻¹ HSE06's values, which come from its forces, are now and then rough. ", "definitions": "A local mode here lies outside the perfect crystal's phonon bands (over 1% above their top, or in a gap and 2.5% clear of them), and has at least 30% of its kinetic energy on the light atoms and their neighbours. The defect's other atoms may have modes of their own, which are given apart, and only where they were calculated and lie over 2% above the bands. The point group is that of the atoms within about 3 Å of the defect, to 0.05 Å. Modes that it makes degenerate are given as one, at their mean, since the cell's shape and its k-points can split them, and can lower the point group too. Wavenumbers are harmonic unless they're called anharmonic, and are for each element's commonest isotope. Whether a mode shows in infrared absorption or Raman scattering isn't calculated. A light atom's force constants and own wavenumbers are with every other atom held, along its three principal axes, and aren't lines of a spectrum. Its quartiles are those of the wavenumbers among which its kinetic energy along that axis is shared once all atoms move. Inside the host's bands these are rough, since they rest mostly on the perfect crystal's force constants, and are no sharp lines. A small v is a vacancy.", "structure_in_r²SCAN": {"shape": "One C lies 0.46 Å from a 4-fold site of Si, with 1 H at 1.09 Å and 3 O at 1.40 to 1.41 Å. One H lies between the sites, with 1 C at 1.09 Å and 1 O at 1.64 Å. Those two atoms are 1.09 Å apart.", "point_group": "C1", "atoms_Å": {"C#1": "0.000 0.000 0.000", "H#2": "0.467 0.528 -0.833", "O#3": "-0.893 0.798 0.721", "O#4": "1.019 -0.412 0.872", "O#5": "-0.728 -1.103 -0.498", "O#6": "1.312 0.790 -2.218", "Si#7": "-0.737 2.201 1.519"}, "largest_force_left_eV/Å": 0.006}, "electrons_in_r²SCAN": {"net_spin_μB": 0, "least_gap_within_one_spin_at_the_k_point_eV": 4.68, "energies_of_other_net_spins_above_it_unrelaxed_eV": {"2 μB": 5.45}}, "top_of_the_host's_phonon_bands_in_r²SCAN": "1226 cm⁻¹, from the force constants of a perfect cell of 144 sites. Those lack the long-range field of the longest longitudinal optical waves, which may lie higher, or in a gap. Without that field a gap among the optical bands can also close, and a mode in it then isn't listed.", "local_modes": [{"r²SCAN_wavenumber_cm⁻¹": 3008, "degeneracy": 1, "lies": "145% above the host's phonon bands", "motion": "It mainly stretches C#1–H#2.", "shares_of_its_kinetic_energy": {"H#2": 0.9, "C#1": 0.1}, "moves_for_a_longest_of_1": {"C#1": "-0.04 -0.05 0.07", "H#2": "0.41 0.53 -0.74"}, "changes_of_bonds_with_those_moves": {"C#1–H#2": 1.09}, "direction_of_H#2's_move": "42° from the c axis", "isotopes_in_r²SCAN": [{"change": "D in place of H at H#2", "wavenumber_cm⁻¹": 2237, "shift_cm⁻¹": -770.2, "ratio_of_H's_to_D's": 1.344}, {"change": "¹³C in place of ¹²C at C#1", "wavenumber_cm⁻¹": 2997, "shift_cm⁻¹": -11.1}], "anharmonic_in_r²SCAN": {"fundamental_cm⁻¹": 2844, "change_from_the_harmonic_%": -5.4, "first_overtone_cm⁻¹": 5521, "fundamental_with_D_cm⁻¹": 2147, "ratio_of_H's_to_D's": 1.325, "change_in_C#1–H#2_in_Å_and_energy_in_eV": ["-0.279 2.264", "-0.139 0.407", "0.000 0.000", "0.139 0.227", "0.279 0.687", "0.418 1.189", "0.558 1.667"], "notes": ["Of the terms that are left out, the neighbours' giving way to its mean pull would by itself lower it by roughly 2%."]}, "by_method_cm⁻¹": {"r²SCAN": 3008, "HSE06": 3032, "PBEsol": 2828, "RPBE": 2930}, "methods'_range_as_%_of_their_mean": 6.9}, {"r²SCAN_wavenumber_cm⁻¹": 1489, "degeneracy": 1, "lies": "21% above the host's phonon bands", "motion": "H#2 moves across its bond to C#1: a bend, or wag.", "shares_of_its_kinetic_energy": {"H#2": 0.9, "C#1": 0.05, "O#5": 0.03}, "moves_for_a_longest_of_1": {"C#1": "0.02 0.04 0.06", "H#2": "-0.45 -0.61 -0.66"}, "direction_of_H#2's_move": "49° from the c axis", "isotopes_in_r²SCAN": [{"change": "D in place of H at H#2", "no_value": "It then mixes with other modes, or no longer counts as local."}, {"change": "¹³C in place of ¹²C at C#1", "wavenumber_cm⁻¹": 1486, "shift_cm⁻¹": -2.9}, {"change": "¹⁸O in place of ¹⁶O at O#5", "wavenumber_cm⁻¹": 1487, "shift_cm⁻¹": -2.0}], "by_method_cm⁻¹": {"r²SCAN": 1489, "HSE06": 1518, "PBEsol": 1442, "RPBE": 1466}, "methods'_range_as_%_of_their_mean": 5.2}, {"r²SCAN_wavenumber_cm⁻¹": 1443, "degeneracy": 1, "lies": "18% above the host's phonon bands", "motion": "H#2 moves across its bond to C#1: a bend, or wag.", "shares_of_its_kinetic_energy": {"H#2": 0.88, "C#1": 0.06, "O#4": 0.05}, "moves_for_a_longest_of_1": {"C#1": "0.06 -0.03 -0.02", "H#2": "-0.79 0.62 -0.03", "O#4": "0.02 -0.03 0.04"}, "direction_of_H#2's_move": "88° from the c axis", "isotopes_in_r²SCAN": [{"change": "D in place of H at H#2", "no_value": "It then mixes with other modes, or no longer counts as local."}, {"change": "¹³C in place of ¹²C at C#1", "wavenumber_cm⁻¹": 1440, "shift_cm⁻¹": -2.9}, {"change": "¹⁸O in place of ¹⁶O at O#4", "wavenumber_cm⁻¹": 1440, "shift_cm⁻¹": -3.4}], "by_method_cm⁻¹": {"r²SCAN": 1443, "HSE06": 1468, "PBEsol": 1395, "RPBE": 1412}, "methods'_range_as_%_of_their_mean": 5.1}, {"r²SCAN_wavenumber_cm⁻¹": 1016, "degeneracy": 1, "lies": "in the gap between the host's phonon bands, from 861 to 1062 cm⁻¹", "shares_of_its_kinetic_energy": {"C#1": 0.28, "O#4": 0.21, "O#3": 0.18}, "moves_for_a_longest_of_1": {"C#1": "0.82 -0.57 -0.02", "H#2": "-0.29 -0.06 -0.31", "O#3": "-0.28 0.49 0.40", "O#4": "-0.42 0.51 -0.35", "O#5": "-0.07 -0.02 -0.09", "Si#7": "0.03 -0.11 -0.12"}, "changes_of_bonds_with_those_moves": {"C#1–O#3": 1.52, "C#1–O#4": -1.42}, "direction_of_C#1's_move": "89° from the c axis", "isotopes_in_r²SCAN": [{"change": "¹³C in place of ¹²C at C#1", "wavenumber_cm⁻¹": 1005, "shift_cm⁻¹": -10.8}]}, {"r²SCAN_wavenumber_cm⁻¹": 992, "degeneracy": 1, "lies": "in the gap between the host's phonon bands, from 861 to 1062 cm⁻¹", "motion": "It mainly stretches O#5–C#1.", "shares_of_its_kinetic_energy": {"O#5": 0.37, "C#1": 0.29, "O#3": 0.04, "O#4": 0.04}, "moves_for_a_longest_of_1": {"C#1": "0.25 0.67 0.70", "H#2": "-0.22 0.14 0.09", "O#3": "0.15 -0.19 -0.21", "O#4": "-0.16 0.17 -0.19", "O#5": "-0.31 -0.70 -0.62"}, "changes_of_bonds_with_those_moves": {"C#1–O#3": -0.89, "C#1–O#4": -0.71, "C#1–O#5": 1.82}, "direction_of_C#1's_move": "45° from the c axis", "isotopes_in_r²SCAN": [{"change": "¹³C in place of ¹²C at C#1", "wavenumber_cm⁻¹": 981, "shift_cm⁻¹": -10.8}, {"change": "¹⁸O in place of ¹⁶O at O#5", "wavenumber_cm⁻¹": 970, "shift_cm⁻¹": -22.0}]}, {"r²SCAN_wavenumber_cm⁻¹": 927, "degeneracy": 1, "lies": "in the gap between the host's phonon bands, from 861 to 1062 cm⁻¹", "shares_of_its_kinetic_energy": {"C#1": 0.45, "O#3": 0.15, "O#5": 0.13, "Si#7": 0.07, "H#2": 0.05}, "moves_for_a_longest_of_1": {"C#1": "0.62 0.45 -0.40", "H#2": "0.76 0.23 -0.61", "O#3": "-0.23 -0.36 -0.03", "O#4": "-0.11 -0.06 0.03", "O#5": "-0.21 -0.04 0.34", "O#6": "-0.03 -0.03 0.04", "Si#7": "0.05 0.19 0.10"}, "changes_of_bonds_with_those_moves": {"C#1–H#2": 0.12, "C#1–O#3": 0.26, "C#1–O#4": -0.12, "C#1–O#5": 0.56}, "direction_of_C#1's_move": "63° from the c axis", "isotopes_in_r²SCAN": [{"change": "D in place of H at H#2", "wavenumber_cm⁻¹": 900, "shift_cm⁻¹": -27.3, "ratio_of_H's_to_D's": 1.03}, {"change": "¹³C in place of ¹²C at C#1", "wavenumber_cm⁻¹": 911, "shift_cm⁻¹": -16.7}]}], "light_atoms_in_r²SCAN": [{"atom": "H#2", "neighbours_Å": {"C#1": 1.091}, "principal_axes": [{"axis": "-0.41 -0.53 0.74", "force_constant_eV/Å²": 30.6, "own_wavenumber_cm⁻¹": 2872, "quartiles_cm⁻¹": [3010, 3010, 3010]}, {"axis": "0.46 0.58 0.67", "force_constant_eV/Å²": 7.57, "own_wavenumber_cm⁻¹": 1429, "quartiles_cm⁻¹": [1490, 1490, 1490]}, {"axis": "-0.79 0.62 0.01", "force_constant_eV/Å²": 7.02, "own_wavenumber_cm⁻¹": 1376, "quartiles_cm⁻¹": [1440, 1440, 1440]}], "harmonic_zero_point_energy_saved_by_D_meV": 100}, {"atom": "C#1", "neighbours_Å": {"H#2": 1.091, "O#3": 1.398, "O#4": 1.403, "O#5": 1.413}, "principal_axes": [{"axis": "-0.40 -0.47 0.78", "force_constant_eV/Å²": 68.3, "own_wavenumber_cm⁻¹": 1244, "quartiles_cm⁻¹": [800, 930, 1020]}, {"axis": "-0.33 0.87 0.36", "force_constant_eV/Å²": 36.4, "own_wavenumber_cm⁻¹": 909, "quartiles_cm⁻¹": [700, 930, 1020]}, {"axis": "-0.85 -0.12 -0.51", "force_constant_eV/Å²": 33.5, "own_wavenumber_cm⁻¹": 872, "quartiles_cm⁻¹": [550, 870, 1020]}]}], "bonds_by_method_Å": {"C#1–H#2": {"r²SCAN": 1.091, "HSE06": 1.091, "PBEsol": 1.113, "RPBE": 1.099}}, "host_crystal": {"primitive_cell_Å": ["4.9192 0.0000 0.0000", "-2.4596 4.2602 0.0000", "0.0000 0.0000 5.4160"], "supercell_matrices": {"72 sites": [[-1, -2, -1], [1, 2, -1], [2, 0, -1]]}}, "run_times": ["r²SCAN relaxation, force constants and local modes, in VASP, in the small cell (73 atoms): 5,421 s on 16 vCPUs (AMD EPYC).", "HSE06 relaxation and displacements, in VASP, in the small cell (73 atoms): 4,229 s on 16 vCPUs (AMD EPYC).", "PBEsol relaxation and displacements, in VASP, in the small cell (73 atoms): 634 s on 16 vCPUs (Intel Xeon).", "RPBE relaxation and displacements, in VASP, in the small cell (73 atoms): 897 s on 16 vCPUs (Intel Xeon).", "r²SCAN single point at another spin, in VASP, in the small cell (73 atoms): 1,475 s on 16 vCPUs (AMD EPYC)."]}